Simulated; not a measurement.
{"material": "I4/mmm Ba₂ZnN₂(110) on P2/c InNbO₄(010)", "family": "junctions of semiconductors and insulators", "design": {"substrate": "InNbO4", "film": "Ba2ZnN2", "fit": 1}, "method": "One abrupt interface between two stoichiometric slabs in vacuum, at 0 K, with the film strained to the substrate. Indices are on the axes of each space group's standard setting. Each crystal was relaxed beforehand in r²SCAN+rVV10 in VASP. The learned potential PET-MAD ranked its faces and endings, and with D3 chose the arrangement, and but for magnetic metals and some other magnets set the film's thinning and inner displacements and each slab's far face, which DFT holds as they are. r²SCAN+rVV10 in our DFT code (PAW, 480 eV, dipole correction) relaxed up to 6 Å on each side of the interface, and the same atoms of each slab alone, for up to three pairs of endings. The values are those of the pair with the highest work of separation less the cost of its two cuts, which is the potential's less what the bare slabs gain in DFT. Band edges are those of the unstrained bulk crystals in HSE06, plus any spin–orbit shift from r²SCAN in VASP, lined up by the atoms' potentials in each slab's middle, and followed to the interface along any field there.", "check_against_measurements": {"summary": "The valence offsets were compared with published measurements on 103 pairs, whatever face was measured, and the conduction offsets on 40, many of them derived from measured gaps. They were 0.91 and 0.93 eV off (root mean square). Half of the valence offsets were within 0.38 eV, but 19 missed by over 1 eV, and the worst by 3.9 eV. Sorted afterwards, those with a face that is said to be made neutral by a partly filled plane, or with a warning of a field, did no better than predicting no change, and those with a gap of over 6 eV were about 1.2 eV off. The work and the dipole are unchecked. About a fifth of the library was added after this comparison: most of its magnets, ordered alloys and semimetals, every crystal of over 24 atoms, and those with Pr, Nd or a noble gas.", "properties": {"valence offset": {"bar": "missed, with a mean error in a change of 0.92 eV, against a bar of 0.35 and 1.76 for predicting no change", "least_change_taken_as_resolved": "0.95 eV"}, "conduction offset": {"bar": "missed, with a mean error in a change of 0.70 eV, against a bar of 0.35 and 1.42 for predicting no change", "least_change_taken_as_resolved": "0.95 eV"}}}, "known_limit": "Our DFT code often warns that a k-mesh, which is shifted off Γ, lacks the crystal's symmetry. For 107 bulk crystals with that warning, the HSE06 gaps were within 0.1 eV of VASP's. Its effect on the slabs is untested.", "warnings": ["Nothing tests how far the two crystals would react in time, or whether this interface could be grown. Other faces, endings or oxygen contents can give very different values."], "substrate": {"formula": "InNbO4", "space_group": "P2/c", "lattice_lengths_A": [4.849, 5.783, 5.146], "face": "(010)", "cells_in_the_ending": 1, "outer_planes_before_relaxing": "O₂, In at 0.4 Å, Nb at 1.2 Å, O₂ at 1.6 Å", "on_the_relaxed_bare_face": "each element's outermost atom lies at a depth of 0.0 Å for O, 0.6 Å for In and 1.1 Å for Nb", "hse06_gap_eV": 4.87, "r2scan_rvv10_gap_without_spin_orbit_coupling_eV": 3.82, "spin_orbit_coupling_included": true, "bare_ionisation_energy_eV": 8.0, "bare_electron_affinity_eV": 3.14}, "film": {"formula": "Ba2ZnN2", "space_group": "I4/mmm", "lattice_lengths_A": [4.146, 4.146, 12.914], "face": "(110)", "cells_in_the_ending": 1, "outer_planes_before_relaxing": "Ba₂ZnN₂, Ba₂ZnN₂ at 2.9 Å", "on_the_relaxed_bare_face": "each element's outermost atom lies at a depth of 0.0 Å for Ba, 0.1 Å for Zn and 0.2 Å for N", "note": "The lattice lengths are the unstrained crystal's, and the bare levels the strained film's.", "hse06_gap_eV": 1.18, "r2scan_rvv10_gap_without_spin_orbit_coupling_eV": 0.67, "spin_orbit_coupling_included": true, "bare_ionisation_energy_eV": 3.23, "bare_electron_affinity_eV": 2.04}, "fit": "2 cells of Ba₂ZnN₂(110) on 3 of InNbO₄(010), with [1-11] along [101], in 74.9 Å² and 224 atoms; the film is strained by +2.6% and −3.6% in the plane and +0.2% along its normal", "values": {"valence_offset_eV": 2.51, "conduction_offset_eV": -1.18, "work_of_separation_J_per_m2": 1.46, "shortest_distance_across_A": 2.25, "interface_dipole_eV": -2.27, "alignment": "straddling (type I), with the lower conduction edge in Ba₂ZnN₂ and the higher valence edge in Ba₂ZnN₂"}, "standard_errors": {}, "definitions": {"valence_offset_eV": "The film's valence edge less the substrate's.", "conduction_offset_eV": "The film's conduction edge less the substrate's.", "work_of_separation_J_per_m2": "The energy to part the interface into two relaxed slabs, with the film still strained.", "shortest_distance_across_A": "The shortest distance between an atom of the substrate and one of the film.", "interface_dipole_eV": "How far joining raises the film's levels against the substrate's, from where a common vacuum level puts them."}, "search": ["the learned potential PET-MAD, with D3's dispersion, relaxed 32 placings, and has a work of separation of 1.46 J/m² for this one", "InNbO₄ ends, before relaxing and in one cell of its face, in O₂, In at 0.4 Å, Nb at 1.2 Å, O₂ at 1.6 Å", "Ba₂ZnN₂ ends, before relaxing and in one cell of its face, in Ba₂ZnN₂, Ba₂ZnN₂ at 2.9 Å"], "other_endings": [], "bonding": "shortest distance across 2.25 Å (N–In, the film's atom first); contacts within 1.17 times their covalent radii and 0.7 Å of both atoms' shortest: N–In 4.0 per nm² at 2.25–2.30 Å, Ba–O 9.4 per nm² at 2.51–2.82 Å, Zn–In 2.7 per nm² at 2.89–2.94 Å", "structure": {"cell_A": [[-4.757, 5.145, 0.0], [-9.79, -5.145, 0.0], [0.0, 0.0, 57.6]], "symbols": "O O In Nb O O O O Nb In O O O O In Nb O O O O Nb In O O O O In Nb O O O O Nb In O O O O In Nb O O O O Nb In O O O O In Nb O O O O Nb In O O O O In Nb O O O O Nb In O O O O In Nb O O O O Nb In O O O O In Nb O O O O Nb In O O O O In Nb O O O O Nb In O O O O In Nb O O O O Nb In O O O O In Nb O O O O Nb In O O O O In Nb O O O O Nb In O O Ba Ba Zn N N Ba Ba Zn N N Ba Ba Zn N N Ba Ba Zn N N Ba Ba Zn N N Ba Ba Zn N N Ba Ba Zn N N Ba Ba Zn N N Ba Ba Zn N N Ba Ba Zn N N Ba Ba Zn N N Ba Ba Zn N N Ba Ba Zn N N Ba Ba Zn N N Ba Ba Zn N N Ba Ba Zn N N", "substrate_atoms": 144, "positions_from_the_learned_potential_A": [[-8.4, 2.28, 6.55], [-6.11, 0.3, 6.55], [-4.78, 3.87, 7.14], [-7.26, 1.29, 7.64], [-3.49, -0.25, 8.21], [-6.17, 2.83, 8.21], [-6.21, 0.29, 9.35], [-8.29, 2.29, 9.35], [-2.45, -1.28, 9.84], [-4.83, 1.29, 10.59], [-5.96, 3.07, 10.99], [-3.69, -0.5, 10.99], [-8.49, 2.07, 12.33], [-6.01, 0.51, 12.33], [-4.78, 3.86, 12.7], [-7.25, 1.29, 13.51], [-3.48, -0.31, 13.96], [-6.18, 2.89, 13.96], [-6.22, 0.31, 15.13], [-8.28, 2.26, 15.13], [-7.2, 3.86, 15.58], [-4.83, 1.29, 16.38], [-5.96, 3.08, 16.75], [-3.69, -0.51, 16.75], [-8.49, 2.07, 18.12], [-6.01, 0.51, 18.12], [-4.78, 3.86, 18.49], [-7.25, 1.29, 19.29], [-3.48, -0.31, 19.74], [-6.18, 2.89, 19.74], [-6.22, 0.31, 20.91], [-8.28, 2.26, 20.91], [-7.2, 3.86, 21.36], [-4.83, 1.29, 22.17], [-5.96, 3.08, 22.54], [-3.69, -0.51, 22.54], [-8.5, 2.08, 23.88], [-6.01, 0.52, 23.9], [-4.76, 3.88, 24.25], [-7.25, 1.33, 25.06], [-3.44, -0.33, 25.46], [-6.16, 2.92, 25.49], [-6.26, 0.34, 26.65], [-8.25, 2.28, 26.7], [-2.39, -1.21, 27.08], [-5.03, 1.22, 28.04], [-6.07, 3.12, 28.37], [-3.63, -0.38, 28.19], [-3.55, 2.28, 6.55], [-1.26, 0.3, 6.55], [-9.73, -1.28, 7.14], [-2.41, 1.29, 7.64], [-13.19, -0.25, 8.21], [-11.11, -2.32, 8.21], [-1.36, 0.29, 9.35], [-3.44, 2.29, 9.35], [-12.15, -1.28, 9.84], [-9.77, -3.86, 10.59], [-10.9, -2.07, 10.99], [-13.39, -0.5, 10.99], [-3.64, 2.07, 12.33], [-1.16, 0.51, 12.33], [-9.72, -1.29, 12.7], [-2.4, 1.29, 13.51], [-13.17, -0.31, 13.96], [-11.12, -2.26, 13.96], [-1.37, 0.31, 15.13], [-3.43, 2.26, 15.13], [-12.15, -1.29, 15.58], [-9.77, -3.86, 16.38], [-10.9, -2.07, 16.75], [-13.39, -0.51, 16.75], [-3.64, 2.07, 18.12], [-1.16, 0.51, 18.12], [-9.72, -1.29, 18.49], [-2.4, 1.29, 19.29], [-13.17, -0.31, 19.74], [-11.12, -2.26, 19.74], [-1.37, 0.31, 20.91], [-3.43, 2.26, 20.91], [-12.15, -1.29, 21.36], [-9.77, -3.86, 22.17], [-10.9, -2.07, 22.54], [-13.39, -0.51, 22.54], [-3.64, 2.07, 23.91], [-1.15, 0.52, 23.92], [-9.71, -1.31, 24.22], [-2.41, 1.29, 25.09], [-13.13, -0.36, 25.54], [-11.12, -2.25, 25.48], [-1.26, 0.35, 26.77], [-3.47, 2.17, 26.78], [-12.09, -1.39, 27.11], [-9.59, -3.93, 28.12], [-10.88, -2.15, 28.31], [-13.22, -0.66, 28.41], [-8.49, -2.86, 6.55], [-10.96, 0.3, 6.55], [-4.88, -1.28, 7.14], [-7.35, -3.85, 7.64], [-8.34, -0.25, 8.21], [-6.26, -2.32, 8.21], [-11.06, 0.29, 9.35], [-8.38, -2.86, 9.35], [-7.3, -1.28, 9.84], [-9.68, 1.29, 10.59], [-6.05, -2.07, 10.99], [-8.54, -0.5, 10.99], [-8.59, -3.08, 12.33], [-10.86, 0.51, 12.33], [-4.87, -1.29, 12.7], [-12.1, 1.29, 13.51], [-8.32, -0.31, 13.96], [-6.27, -2.26, 13.96], [-11.07, 0.31, 15.13], [-8.37, -2.89, 15.13], [-7.3, -1.29, 15.58], [-9.68, 1.29, 16.38], [-6.05, -2.07, 16.75], [-8.54, -0.51, 16.75], [-8.59, -3.08, 18.12], [-10.86, 0.51, 18.12], [-4.87, -1.29, 18.49], [-12.1, 1.29, 19.29], [-8.32, -0.31, 19.74], [-6.27, -2.26, 19.74], [-11.07, 0.31, 20.91], [-8.37, -2.89, 20.91], [-7.3, -1.29, 21.36], [-9.68, 1.29, 22.17], [-6.05, -2.07, 22.54], [-8.54, -0.51, 22.54], [-8.58, -3.12, 23.92], [-10.85, 0.49, 23.93], [-4.89, -1.28, 24.25], [-12.08, 1.26, 25.11], [-8.36, -0.29, 25.46], [-6.29, -2.25, 25.47], [-11.06, 0.35, 26.87], [-8.43, -2.91, 26.7], [-7.41, -1.25, 27.03], [-9.62, 1.45, 28.03], [-6.2, -2.05, 28.21], [-8.48, -0.51, 28.38], [-6.03, 0.71, 51.05], [-2.69, 2.32, 51.05], [-6.75, 4.08, 51.0], [-3.67, -0.37, 50.9], [-5.06, 3.39, 50.9], [-4.85, 3.31, 48.13], [-3.87, -0.28, 48.13], [-10.52, -3.63, 48.23], [-2.42, 2.19, 48.24], [-6.31, 0.84, 48.24], [-6.09, 0.73, 45.21], [-2.62, 2.28, 45.2], [-6.73, 4.08, 45.21], [-3.65, -0.33, 45.2], [-5.06, 3.36, 45.21], [-4.84, 3.3, 42.27], [-3.88, -0.29, 42.27], [-10.51, -3.64, 42.27], [-2.39, 2.24, 42.27], [-6.32, 0.78, 42.27], [-6.09, 0.73, 39.34], [-2.62, 2.28, 39.33], [-6.73, 4.08, 39.33], [-3.65, -0.33, 39.33], [-5.06, 3.36, 39.33], [-4.84, 3.3, 36.4], [-3.88, -0.29, 36.4], [-10.51, -3.64, 36.4], [-2.39, 2.24, 36.39], [-6.32, 0.78, 36.4], [-6.1, 0.75, 33.43], [-2.72, 2.37, 33.6], [-2.09, -1.02, 33.58], [-3.84, -0.48, 33.6], [-5.14, 3.55, 33.5], [-4.71, 3.41, 30.57], [-3.64, -0.44, 30.68], [-10.72, -3.52, 30.75], [-2.63, 2.02, 31.08], [-5.8, 0.87, 30.2], [-8.55, -4.44, 51.05], [-9.97, 2.32, 51.05], [-9.26, -1.06, 51.0], [-10.95, -0.37, 50.9], [-7.58, -1.75, 50.9], [-7.37, -1.84, 48.13], [-11.14, -0.28, 48.13], [-8.0, 1.51, 48.23], [-9.69, 2.19, 48.24], [-8.82, -4.31, 48.24], [-8.61, -4.42, 45.21], [-9.89, 2.28, 45.2], [-9.25, -1.06, 45.21], [-10.92, -0.33, 45.2], [-7.58, -1.79, 45.21], [-7.35, -1.84, 42.27], [-11.15, -0.29, 42.27], [-7.99, 1.51, 42.27], [-9.66, 2.24, 42.27], [-8.84, -4.36, 42.27], [-8.61, -4.42, 39.34], [-9.89, 2.28, 39.33], [-9.25, -1.06, 39.33], [-10.92, -0.33, 39.33], [-7.58, -1.79, 39.33], [-7.35, -1.84, 36.4], [-11.15, -0.29, 36.4], [-7.99, 1.51, 36.4], [-9.66, 2.24, 36.39], [-8.84, -4.36, 36.4], [-8.65, -4.36, 33.45], [-9.93, 2.25, 33.44], [-9.3, -1.03, 33.4], [-11.0, -0.34, 33.42], [-7.58, -1.67, 33.42], [-7.3, -1.79, 30.45], [-11.2, -0.42, 30.31], [-7.58, 1.35, 30.16], [-9.39, 1.68, 30.26], [-9.0, -3.86, 30.29]], "relaxed_positions_A": [[-8.4, 2.28, 6.55], [-6.11, 0.3, 6.55], [-4.78, 3.87, 7.14], [-7.26, 1.29, 7.64], [-3.49, -0.25, 8.21], [-6.17, 2.83, 8.21], [-6.21, 0.29, 9.35], [-8.29, 2.29, 9.35], [-2.45, -1.28, 9.84], [-4.83, 1.29, 10.59], [-5.96, 3.07, 10.99], [-3.69, -0.5, 10.99], [-8.49, 2.07, 12.33], [-6.01, 0.51, 12.33], [-4.78, 3.86, 12.7], [-7.25, 1.29, 13.51], [-3.48, -0.31, 13.96], [-6.18, 2.89, 13.96], [-6.22, 0.31, 15.13], [-8.28, 2.26, 15.13], [-7.2, 3.86, 15.58], [-4.83, 1.29, 16.38], [-5.96, 3.08, 16.75], [-3.69, -0.51, 16.75], [-8.49, 2.07, 18.12], [-6.01, 0.51, 18.12], [-4.78, 3.86, 18.49], [-7.25, 1.29, 19.29], [-3.48, -0.31, 19.74], [-6.18, 2.89, 19.74], [-6.22, 0.31, 20.91], [-8.28, 2.26, 20.91], [-7.2, 3.86, 21.36], [-4.83, 1.29, 22.17], [-5.96, 3.08, 22.54], [-3.69, -0.51, 22.54], [-8.5, 2.09, 23.88], [-6.02, 0.52, 23.89], [-4.76, 3.88, 24.27], [-7.25, 1.33, 25.06], [-3.44, -0.32, 25.46], [-6.16, 2.91, 25.5], [-6.26, 0.33, 26.65], [-8.27, 2.28, 26.69], [-2.41, -1.21, 27.09], [-5.04, 1.22, 28.06], [-6.07, 3.14, 28.37], [-3.64, -0.39, 28.2], [-3.55, 2.28, 6.55], [-1.26, 0.3, 6.55], [-9.73, -1.28, 7.14], [-2.41, 1.29, 7.64], [-13.19, -0.25, 8.21], [-11.11, -2.32, 8.21], [-1.36, 0.29, 9.35], [-3.44, 2.29, 9.35], [-12.15, -1.28, 9.84], [-9.77, -3.86, 10.59], [-10.9, -2.07, 10.99], [-13.39, -0.5, 10.99], [-3.64, 2.07, 12.33], [-1.16, 0.51, 12.33], [-9.72, -1.29, 12.7], [-2.4, 1.29, 13.51], [-13.17, -0.31, 13.96], [-11.12, -2.26, 13.96], [-1.37, 0.31, 15.13], [-3.43, 2.26, 15.13], [-12.15, -1.29, 15.58], [-9.77, -3.86, 16.38], [-10.9, -2.07, 16.75], [-13.39, -0.51, 16.75], [-3.64, 2.07, 18.12], [-1.16, 0.51, 18.12], [-9.72, -1.29, 18.49], [-2.4, 1.29, 19.29], [-13.17, -0.31, 19.74], [-11.12, -2.26, 19.74], [-1.37, 0.31, 20.91], [-3.43, 2.26, 20.91], [-12.15, -1.29, 21.36], [-9.77, -3.86, 22.17], [-10.9, -2.07, 22.54], [-13.39, -0.51, 22.54], [-3.64, 2.08, 23.91], [-1.16, 0.52, 23.91], [-9.72, -1.31, 24.23], [-2.41, 1.29, 25.09], [-13.14, -0.35, 25.55], [-11.13, -2.25, 25.48], [-1.28, 0.35, 26.75], [-3.47, 2.18, 26.78], [-12.1, -1.4, 27.12], [-9.6, -3.93, 28.11], [-10.89, -2.15, 28.32], [-13.24, -0.66, 28.41], [-8.49, -2.86, 6.55], [-10.96, 0.3, 6.55], [-4.88, -1.28, 7.14], [-7.35, -3.85, 7.64], [-8.34, -0.25, 8.21], [-6.26, -2.32, 8.21], [-11.06, 0.29, 9.35], [-8.38, -2.86, 9.35], [-7.3, -1.28, 9.84], [-9.68, 1.29, 10.59], [-6.05, -2.07, 10.99], [-8.54, -0.5, 10.99], [-8.59, -3.08, 12.33], [-10.86, 0.51, 12.33], [-4.87, -1.29, 12.7], [-12.1, 1.29, 13.51], [-8.32, -0.31, 13.96], [-6.27, -2.26, 13.96], [-11.07, 0.31, 15.13], [-8.37, -2.89, 15.13], [-7.3, -1.29, 15.58], [-9.68, 1.29, 16.38], [-6.05, -2.07, 16.75], [-8.54, -0.51, 16.75], [-8.59, -3.08, 18.12], [-10.86, 0.51, 18.12], [-4.87, -1.29, 18.49], [-12.1, 1.29, 19.29], [-8.32, -0.31, 19.74], [-6.27, -2.26, 19.74], [-11.07, 0.31, 20.91], [-8.37, -2.89, 20.91], [-7.3, -1.29, 21.36], [-9.68, 1.29, 22.17], [-6.05, -2.07, 22.54], [-8.54, -0.51, 22.54], [-8.57, -3.11, 23.92], [-10.85, 0.49, 23.92], [-4.89, -1.28, 24.26], [-12.09, 1.26, 25.12], [-8.37, -0.28, 25.47], [-6.3, -2.26, 25.48], [-11.07, 0.36, 26.86], [-8.45, -2.9, 26.69], [-7.42, -1.25, 27.05], [-9.62, 1.46, 28.03], [-6.22, -2.05, 28.22], [-8.48, -0.5, 28.4], [-6.02, 0.71, 51.07], [-2.68, 2.33, 51.07], [-6.74, 4.09, 51.03], [-3.66, -0.37, 50.92], [-5.05, 3.4, 50.92], [-4.84, 3.31, 48.16], [-3.86, -0.28, 48.16], [-10.51, -3.63, 48.25], [-2.41, 2.2, 48.27], [-6.3, 0.85, 48.26], [-6.08, 0.74, 45.23], [-2.61, 2.29, 45.23], [-6.72, 4.09, 45.23], [-3.64, -0.32, 45.23], [-5.05, 3.36, 45.23], [-4.83, 3.31, 42.3], [-3.87, -0.28, 42.29], [-10.5, -3.63, 42.29], [-2.38, 2.25, 42.29], [-6.31, 0.79, 42.29], [-6.08, 0.74, 39.36], [-2.61, 2.29, 39.36], [-6.72, 4.09, 39.36], [-3.64, -0.32, 39.35], [-5.05, 3.36, 39.36], [-4.83, 3.31, 36.42], [-3.87, -0.28, 36.42], [-10.5, -3.63, 36.42], [-2.38, 2.25, 36.42], [-6.31, 0.79, 36.42], [-6.11, 0.78, 33.44], [-2.7, 2.38, 33.62], [-2.1, -1.01, 33.6], [-3.83, -0.43, 33.61], [-5.16, 3.53, 33.53], [-4.73, 3.44, 30.58], [-3.63, -0.42, 30.71], [-10.73, -3.5, 30.73], [-2.63, 2.1, 31.09], [-5.81, 0.87, 30.2], [-8.54, -4.43, 51.07], [-9.96, 2.33, 51.07], [-9.25, -1.06, 51.03], [-10.94, -0.37, 50.92], [-7.57, -1.75, 50.92], [-7.36, -1.83, 48.16], [-11.13, -0.28, 48.16], [-7.99, 1.52, 48.25], [-9.68, 2.2, 48.27], [-8.81, -4.3, 48.26], [-8.6, -4.41, 45.23], [-9.88, 2.29, 45.23], [-9.24, -1.06, 45.23], [-10.91, -0.32, 45.23], [-7.57, -1.78, 45.23], [-7.34, -1.84, 42.3], [-11.14, -0.28, 42.29], [-7.98, 1.51, 42.29], [-9.65, 2.25, 42.29], [-8.83, -4.36, 42.29], [-8.6, -4.41, 39.36], [-9.88, 2.29, 39.36], [-9.24, -1.06, 39.36], [-10.91, -0.32, 39.35], [-7.57, -1.78, 39.36], [-7.34, -1.84, 36.42], [-11.14, -0.28, 36.42], [-7.98, 1.51, 36.42], [-9.65, 2.25, 36.42], [-8.83, -4.36, 36.42], [-8.67, -4.35, 33.46], [-9.9, 2.26, 33.45], [-9.3, -1.02, 33.42], [-10.99, -0.31, 33.44], [-7.59, -1.7, 33.44], [-7.29, -1.78, 30.48], [-11.21, -0.4, 30.34], [-7.59, 1.38, 30.15], [-9.4, 1.72, 30.26], [-9.01, -3.85, 30.29]], "largest_force_eV_per_A": 0.017}, "run_times": ["structure search with the learned potential PET-MAD and D3 (224 atoms): 542 s on 16 vCPUs (AMD EPYC).", "r²SCAN+rVV10 potentials and edges of a bulk crystal in our DFT code, 2 runs (5 to 12 atoms): 5 to 7 s each on 16 vCPUs (AMD EPYC).", "HSE06 band edges of a bulk crystal in our DFT code, 2 runs (5 to 12 atoms): 9 to 10 s each on 16 vCPUs (AMD EPYC, Intel Xeon).", "r²SCAN+rVV10 relaxation of a slab in our DFT code, 3 runs (80 to 224 atoms): 81 to 1,195 s each on 16 vCPUs (AMD EPYC).", "r²SCAN+rVV10 single point of a slab in our DFT code, 3 runs (80 to 224 atoms): 64 to 336 s each on 16 vCPUs (AMD EPYC)."]}